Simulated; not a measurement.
{"formula": "Pd2O2F3", "space_group": "C2/c", "property": "Bader charges", "method": {"name": "r²SCAN, with Bader's analysis of the density", "program": "our DFT code", "known_error": "In our tests on over 100 crystals, our DFT code's and VASP's mean charges of an element differed by 0.01 e in the median, and by about 0.3 e at most, in perchlorates, where our DFT code's match a calculation with all the electrons."}, "notes": ["A Bader charge is not an oxidation state: in a salt it's usually smaller, and in an alloy it also counts how the atoms share the space.", "Our own script averages the atoms' charges, and gives any maximum of the density on a bond between two like atoms of a non-metal or metalloid to those atoms.", "Electrons between the atoms, as in an electride, count as an atom's unless the density has a maximum there.", "The remaining notes are on the crystal's structure and ground state.", "Without a U, r²SCAN can turn an insulating oxide or halide with moments into a metal.", "r²SCAN can give a metal moments that are too large, or that the real one lacks, and can choose the wrong order."], "values": {"mean_charges_e": {"Pd": 1.59, "O": -0.73, "F": -0.57}, "mean_basin_volumes_Å3": {"Pd": 11.4, "O": 10.7, "F": 11.8}}, "structure": {"cell": {"a": 12.602, "b": 4.668, "c": 5.512, "beta": 101.16}, "sites": [["Pd", "8f", 0.1501, 0.2411, 0.2915], ["O", "8f", 0.1996, 0.1055, 0.6381], ["F", "4e", 0, 0.0677, 0.25], ["F", "8f", 0.0978, 0.4124, 0.9526]], "relaxed_in": "r²SCAN", "starting_structure": "a guess, made by putting other elements into another crystal's structure, and relaxing or resizing it with learned potentials"}, "ground_state": {"method": "r²SCAN", "program": "our DFT code", "energy_above_hull_meV_per_atom": 0, "magnetic_order": "antiferromagnetic"}, "run_times": {"this_property": ["Our DFT code, r²SCAN single point with Bader charges (28 atoms, 324 k-points, spin-polarised): 59 s on 16 vCPUs (AMD EPYC)."]}}